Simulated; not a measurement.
{"material": "amorphous Si₉₄Y₆ oxide", "family": "silicate, aluminate and oxynitride glasses", "design": {"Al": 0, "Mg": 0, "Sr": 0, "La": 0, "Y": 6, "Sc": 0, "Ta": 0, "Ti": 0, "nitrogen": 0}, "nominal_atomic_percent": {"Si": 31.65, "Y": 2.02, "O": 66.33}, "method": "One small cell of this glass, which a learned potential quenched from the melt. r²SCAN in the DFT code relaxed the atoms without spin, in a cell whose volume the potential had set, and HSE06 was run on the result. A gap lies between a cell's highest filled and lowest empty levels at Γ, so tail and defect states count. The formation energy is from the elements' crystals and O₂ and N₂ molecules, with no correction. The quench is many orders of magnitude faster than any real melt's, and the glass has no hydrogen or pores, so a deposited film may be denser or lighter. This composition may crystallise or unmix when it is really melted.", "check_against_measurements": "None of these values has been checked against measurements.", "atoms_in_the_cell": {"O": 53, "Si": 25, "Y": 2}, "shows_crystalline_order": false, "formation_energy_ev_per_atom": -2.958, "r2scan_gap_ev": 5.054, "hse06_gap_ev": 6.109, "relaxation": {"converged": true, "steps": 7, "energy_change_ev": -0.057, "largest_force_left_ev_per_angstrom": 0.013}, "structure_from_the_learned_potential": {"cubic_cell_side_angstrom": 10.685, "positions_angstrom": {"O": [[8.057, 7.582, 9.49], [4.875, 1.915, 5.94], [9.31, 7.327, 1.114], [2.018, 6.794, 9.75], [3.518, 0.886, 8.208], [0.766, 9.919, 4.414], [6.548, 0.491, 4.504], [1.182, 4.273, 9.221], [10.095, 2.367, 8.522], [7.133, 9.329, 2.552], [2.323, 9.417, 9.391], [9.007, 0.122, 3.676], [1.356, 0.215, 2.186], [7.475, 8.823, 5.907], [9.646, 4.669, 7.746], [5.932, 8.031, 7.939], [1.028, 0.461, 8.025], [4.31, 6.461, 3.765], [8.858, 3.814, 2.64], [7.011, 1.162, 2.076], [2.459, 7.238, 5.372], [6.821, 3.122, 4.384], [9.749, 4.064, 10.623], [4.915, 5.101, 1.435], [8.563, 9.689, 0.266], [4.841, 8.418, 5.488], [6.796, 5.489, 3.268], [5.115, 1.81, 0.387], [0.103, 5.482, 2.043], [0.898, 8.189, 2.211], [4.905, 10.265, 1.72], [6.048, 8.917, 10.526], [10.087, 0.982, 0.384], [4.778, 1.876, 3.175], [1.931, 1.177, 10.454], [2.54, 5.639, 7.473], [9.151, 0.044, 8.703], [1.085, 7.86, 7.529], [0.499, 2.73, 1.791], [8.633, 4.837, 5.159], [5.56, 7.524, 1.9], [0.302, 5.891, 5.951], [3.052, 8.921, 3.494], [5.588, 10.383, 7.069], [10.589, 8.413, 9.796], [5.723, 6.398, 9.921], [3.713, 4.739, 9.762], [5.804, 1.981, 8.421], [6.249, 3.887, 10.145], [10.642, 3.235, 5.538], [9.861, 0.594, 6.257], [7.624, 1.524, 10.227], [9.69, 7.398, 3.764]], "Si": [[10.292, 3.881, 9.046], [9.978, 4.596, 6.094], [6.219, 2.28, 9.948], [5.378, 1.142, 1.828], [9.145, 8.24, 10.498], [8.81, 0.432, 10.243], [3.708, 7.794, 4.51], [6.431, 7.747, 9.437], [10.349, 7.074, 2.35], [1.601, 6.625, 6.565], [7.801, 4.33, 3.844], [2.385, 5.344, 9.078], [7.479, 0.085, 3.214], [5.145, 5.026, 10.5], [5.418, 6.102, 2.626], [5.932, 9.013, 1.475], [5.73, 1.91, 4.54], [0.849, 1.268, 1.001], [6.014, 8.904, 6.547], [4.918, 1.107, 7.393], [2.249, 0.341, 9.057], [1.339, 8.143, 9.129], [10.125, 4.057, 1.563], [1.541, 9.437, 3.07], [10.183, 0.91, 7.792]], "Y": [[9.441, 8.996, 5.143], [10.646, 1.393, 4.398]]}}, "structure_relaxed_by_dft": {"cubic_cell_side_angstrom": 10.685, "positions_angstrom": {"O": [[8.057, 7.61, 9.449], [4.883, 1.93, 5.944], [9.311, 7.336, 1.075], [2.001, 6.799, 9.756], [3.511, 0.894, 8.2], [0.743, 9.861, 4.41], [6.542, 0.49, 4.489], [1.182, 4.279, 9.266], [10.126, 2.361, 8.538], [7.17, 9.342, 2.537], [2.342, 9.416, 9.384], [9.013, 0.13, 3.677], [1.347, 0.215, 2.195], [7.452, 8.794, 5.92], [9.67, 4.665, 7.758], [5.895, 8.032, 7.944], [1.02, 0.435, 8.025], [4.32, 6.454, 3.77], [8.859, 3.82, 2.643], [7.008, 1.182, 2.085], [2.452, 7.213, 5.361], [6.829, 3.116, 4.375], [9.727, 4.049, 10.624], [4.941, 5.107, 1.446], [8.561, 9.702, 0.245], [4.82, 8.422, 5.488], [6.805, 5.494, 3.273], [5.115, 1.803, 0.393], [0.09, 5.484, 2.032], [0.889, 8.186, 2.188], [4.919, 10.27, 1.751], [6.07, 8.937, 10.533], [10.095, 0.972, 0.372], [4.771, 1.891, 3.182], [1.941, 1.168, 10.457], [2.528, 5.62, 7.492], [9.131, 0.062, 8.693], [1.112, 7.847, 7.518], [0.506, 2.732, 1.779], [8.646, 4.833, 5.164], [5.575, 7.541, 1.914], [0.313, 5.868, 5.942], [3.039, 8.908, 3.49], [5.58, 10.383, 7.066], [10.588, 8.445, 9.751], [5.738, 6.411, 9.943], [3.714, 4.758, 9.783], [5.808, 1.967, 8.432], [6.233, 3.892, 10.138], [10.644, 3.219, 5.56], [9.852, 0.571, 6.265], [7.633, 1.556, 10.234], [9.659, 7.389, 3.727]], "Si": [[10.302, 3.877, 9.059], [9.985, 4.582, 6.104], [6.213, 2.287, 9.957], [5.378, 1.15, 1.843], [9.147, 8.259, 10.458], [8.807, 0.449, 10.233], [3.699, 7.782, 4.511], [6.431, 7.766, 9.436], [10.335, 7.08, 2.319], [1.611, 6.6, 6.567], [7.803, 4.336, 3.854], [2.381, 5.352, 9.096], [7.486, 0.1, 3.208], [5.146, 5.043, 10.512], [5.433, 6.114, 2.635], [5.951, 9.024, 1.479], [5.735, 1.909, 4.542], [0.854, 1.262, 0.999], [5.989, 8.896, 6.549], [4.92, 1.108, 7.391], [2.249, 0.335, 9.053], [1.351, 8.148, 9.115], [10.118, 4.056, 1.56], [1.526, 9.414, 3.065], [10.182, 0.912, 7.8]], "Y": [[9.402, 8.973, 5.123], [10.661, 1.372, 4.448]]}}, "run_times": ["a learned potential's quench at 7 K/ps in LAMMPS, 4 melts to a run, 4 runs (401 atoms): 3,328 to 3,912 s each on 4 vCPUs (AMD EPYC, Intel Xeon).", "a learned potential's quench of 6 small cells in LAMMPS (80 atoms): 222 s on 4 vCPUs (AMD EPYC).", "r²SCAN relaxation, 6 runs (80 atoms): 29 to 100 s each on 16 vCPUs (AMD EPYC, Intel Xeon).", "r²SCAN single point, 6 runs (80 atoms): 5 to 16 s each on 16 vCPUs (AMD EPYC, Intel Xeon).", "HSE06 single point, 6 runs (80 atoms): 12 to 25 s each on 16 vCPUs (AMD EPYC, Intel Xeon)."]}